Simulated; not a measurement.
{"material": "Ia-3 Y₂O₃(110) on P2/c InTaO₄(110)", "family": "junctions of semiconductors and insulators", "design": {"substrate": "InTaO4", "film": "Y2O3", "fit": 1}, "method": "One abrupt interface between two stoichiometric slabs in vacuum, at 0 K, with the film strained to the substrate. Indices are on the axes of each space group's standard setting. Each crystal was relaxed beforehand in r²SCAN+rVV10 in VASP. The learned potential PET-MAD ranked its faces and endings, and with D3 chose the arrangement, and but for magnetic metals and some other magnets set the film's thinning and inner displacements and each slab's far face, which DFT holds as they are. r²SCAN+rVV10 in our DFT code (PAW, 480 eV, dipole correction) relaxed up to 6 Å on each side of the interface, and the same atoms of each slab alone, for up to three pairs of endings. The values are those of the pair with the highest work of separation less the cost of its two cuts, which is the potential's less what the bare slabs gain in DFT. Band edges are those of the unstrained bulk crystals in HSE06, plus any spin–orbit shift from r²SCAN in VASP, lined up by the atoms' potentials in each slab's middle, and followed to the interface along any field there.", "check_against_measurements": {"summary": "The valence offsets were compared with published measurements on 103 pairs, whatever face was measured, and the conduction offsets on 40, many of them derived from measured gaps. They were 0.91 and 0.93 eV off (root mean square). Half of the valence offsets were within 0.38 eV, but 19 missed by over 1 eV, and the worst by 3.9 eV. Sorted afterwards, those with a face that is said to be made neutral by a partly filled plane, or with a warning of a field, did no better than predicting no change, and those with a gap of over 6 eV were about 1.2 eV off. The work and the dipole are unchecked. About a fifth of the library was added after this comparison: most of its magnets, ordered alloys and semimetals, every crystal of over 24 atoms, and those with Pr, Nd or a noble gas.", "properties": {"valence offset": {"bar": "missed, with a mean error in a change of 0.92 eV, against a bar of 0.35 and 1.76 for predicting no change", "least_change_taken_as_resolved": "0.95 eV"}, "conduction offset": {"bar": "missed, with a mean error in a change of 0.70 eV, against a bar of 0.35 and 1.42 for predicting no change", "least_change_taken_as_resolved": "0.95 eV"}}}, "warnings": ["Only those faces of Y₂O₃ that have small cells were tried, so it may have one of lower energy.", "Nothing tests how far the two crystals would react in time, or whether this interface could be grown. Other faces, endings or oxygen contents can give very different values."], "substrate": {"formula": "InTaO4", "space_group": "P2/c", "lattice_lengths_A": [4.837, 5.782, 5.162], "face": "(110)", "cells_in_the_ending": 1, "outer_planes_before_relaxing": "InTaO₂, O₂ at 0.8 Å, O₂ at 2.0 Å, InTaO₂ at 2.7 Å", "on_the_relaxed_bare_face": "each element's outermost atom lies at a depth of 0.0 Å for O, 0.6 Å for In and 0.7 Å for Ta", "hse06_gap_eV": 5.36, "r2scan_rvv10_gap_without_spin_orbit_coupling_eV": 4.31, "spin_orbit_coupling_included": true, "bare_ionisation_energy_eV": 8.13, "bare_electron_affinity_eV": 2.77}, "film": {"formula": "Y2O3", "space_group": "Ia-3", "lattice_lengths_A": [10.585, 10.585, 10.585], "face": "(110)", "cells_in_the_ending": 1, "outer_planes_before_relaxing": "YO₃, Y₃O₂ at 0.4 Å, O at 0.6 Å, Y₃O₃ at 2.1 Å", "on_the_relaxed_bare_face": "each element's outermost atom lies at a depth of 0.0 Å for O and 0.2 Å for Y", "note": "The lattice lengths are the unstrained crystal's, and the bare levels the strained film's.", "hse06_gap_eV": 5.68, "r2scan_rvv10_gap_without_spin_orbit_coupling_eV": 4.61, "spin_orbit_coupling_included": true, "bare_ionisation_energy_eV": 6.04, "bare_electron_affinity_eV": 0.36}, "fit": "1 cell of Y₂O₃(110) on 2 of InTaO₄(110), with [1-11] along [1-11], in 77.8 Å² and 220 atoms; the film is strained by +0.9% and −2.6% in the plane and +1.0% along its normal", "values": {"valence_offset_eV": 0.34, "conduction_offset_eV": 0.66, "work_of_separation_J_per_m2": 2.8, "shortest_distance_across_A": 1.98, "interface_dipole_eV": -1.75, "alignment": "staggered (type II), with the lower conduction edge in InTaO₄ and the higher valence edge in Y₂O₃"}, "standard_errors": {"work_of_separation_J_per_m2": 0.02, "valence_offset_eV": 0.01, "conduction_offset_eV": 0.01, "interface_dipole_eV": 0.1, "shortest_distance_across_A": 0.02}, "definitions": {"valence_offset_eV": "The film's valence edge less the substrate's.", "conduction_offset_eV": "The film's conduction edge less the substrate's.", "work_of_separation_J_per_m2": "The energy to part the interface into two relaxed slabs, with the film still strained.", "shortest_distance_across_A": "The shortest distance between an atom of the substrate and one of the film.", "interface_dipole_eV": "How far joining raises the film's levels against the substrate's, from where a common vacuum level puts them.", "standard_errors": "Rough allowances for tied endings, a field in a slab, charge in r²SCAN's bands or a semimetal's gap on the k-mesh. They aren't statistical, and leave out the method's own error."}, "search": ["the learned potential PET-MAD, with D3's dispersion, relaxed 32 placings of 2 pairs of endings, and has a work of separation of 2.80 J/m² for this one", "InTaO₄ ends, before relaxing and in one cell of its face, in InTaO₂, O₂ at 0.8 Å, O₂ at 2.0 Å, InTaO₂ at 2.7 Å", "Y₂O₃ ends, before relaxing and in one cell of its face, in YO₃, Y₃O₂ at 0.4 Å, O at 0.6 Å, Y₃O₃ at 2.1 Å"], "other_endings": ["in the same DFT with Y₂O₃ ending in Y₃O₃, YO₃ at 0.4 Å, YO₃ at 1.9 Å, Y₃O₂ at 2.2 Å, which ranks 0.04 J/m² behind: valence offset +0.32 eV, conduction offset +0.64 eV, dipole −1.95 eV and work of separation 2.76 J/m², with a bare ionisation energy of 5.87 eV for Y₂O₃ and O–Ta nearest across (its joined cell's furthest atom, of O, moved 0.40 Å)", "another pair of endings ties with the first, in this ranking or in the potential's alone, so its values could have come first"], "bonding": "shortest distance across 1.98 Å (O–Ta, the film's atom first); contacts within 1.17 times their covalent radii and 0.7 Å of both atoms' shortest: O–Ta 3.9 per nm² at 1.98–2.20 Å, O–In 3.9 per nm² at 2.11–2.28 Å, Y–O 10.3 per nm² at 2.19–2.51 Å", "structure": {"cell_A": [[5.05, 7.537, 0.0], [-5.274, 7.537, 0.0], [0.0, 0.0, 50.4]], "symbols": "O O Ta In O O O O In Ta O O O O Ta In O O O O In Ta O O O O Ta In O O O O In Ta O O O O Ta In O O O O In Ta O O O O Ta In O O O O In Ta O O O O Ta In O O O O In Ta O O O O Ta In O O O O In Ta O O O O Ta In O O O O In Ta O O O O Ta In O O O O In Ta O O O O Ta In O O O O In Ta O O Y O O O Y Y O O O Y O Y O O Y Y O O Y O Y O O O Y Y O O O Y O Y O O Y Y O O Y O Y O O O Y Y O O O Y O Y O O Y Y O O Y O Y O O O Y Y O O O Y O Y O O Y Y O O Y O Y O O O Y Y O O O Y O Y O O Y Y O O Y O", "substrate_atoms": 120, "positions_from_the_learned_potential_A": [[1.81, 4.59, 6.99], [-3.92, 8.64, 6.93], [1.33, 2.86, 7.66], [1.6, 6.63, 7.57], [-0.5, 10.77, 8.07], [3.45, 7.23, 8.2], [-3.07, 10.14, 9.28], [0.58, 6.27, 9.38], [-1.22, 10.97, 10.0], [4.05, 7.19, 9.94], [-0.39, 8.92, 10.18], [3.11, 5.31, 10.21], [-2.77, 7.57, 10.98], [0.68, 3.96, 11.05], [1.46, 5.68, 11.24], [-3.79, 9.4, 11.26], [-0.28, 14.17, 11.78], [-2.02, 10.4, 11.95], [2.21, 5.55, 12.98], [0.52, 1.78, 13.13], [3.98, 6.56, 13.65], [-1.23, 10.3, 13.67], [-0.48, 12.03, 13.86], [-2.18, 8.42, 13.89], [-2.87, 10.65, 14.73], [0.6, 7.04, 14.76], [-3.82, 8.77, 14.95], [1.4, 4.98, 14.97], [-0.29, 9.75, 15.48], [3.18, 5.99, 15.64], [-3.06, 8.65, 16.68], [0.41, 4.89, 16.84], [-1.29, 9.66, 17.36], [3.93, 5.87, 17.38], [-0.48, 7.6, 17.57], [-2.29, 11.52, 17.6], [2.29, 6.22, 18.44], [0.6, 2.61, 18.47], [1.35, 4.33, 18.66], [-3.87, 8.08, 18.68], [-0.41, 12.85, 19.19], [-2.1, 9.09, 19.35], [2.09, 4.22, 20.4], [-4.85, 8.0, 20.56], [-1.4, 12.74, 21.08], [-1.34, 8.97, 21.07], [-0.6, 10.7, 21.26], [2.91, 7.07, 21.33], [-2.97, 9.32, 22.17], [0.45, 5.68, 22.18], [1.25, 7.39, 22.36], [1.31, 3.63, 22.42], [-0.38, 8.42, 22.87], [3.05, 4.62, 23.09], [1.85, 7.29, 24.1], [0.4, 3.68, 24.4], [-1.31, 8.25, 24.69], [-1.42, 11.97, 24.82], [-0.86, 13.81, 24.82], [-2.17, 10.12, 25.02], [1.7, 12.13, 6.99], [1.24, 8.64, 6.93], [1.22, 10.4, 7.66], [-3.56, 6.63, 7.57], [-0.39, 3.23, 8.07], [-1.71, 7.23, 8.2], [2.1, 10.14, 9.28], [0.46, 13.8, 9.38], [-1.11, 3.44, 10.0], [-1.11, 7.19, 9.94], [-0.28, 1.38, 10.18], [-2.05, 5.31, 10.21], [2.39, 7.57, 10.98], [0.57, 11.5, 11.05], [-3.7, 5.68, 11.24], [1.37, 9.4, 11.26], [-0.17, 6.63, 11.78], [-1.91, 2.86, 11.95], [-2.95, 5.55, 12.98], [0.41, 9.32, 13.13], [-1.18, 6.56, 13.65], [-1.12, 2.77, 13.67], [-0.37, 4.49, 13.86], [2.99, 8.42, 13.89], [2.29, 10.65, 14.73], [-4.57, 7.04, 14.76], [1.35, 8.77, 14.95], [1.29, 12.51, 14.97], [-0.18, 2.21, 15.48], [-1.98, 5.99, 15.64], [2.1, 8.65, 16.68], [0.29, 12.42, 16.84], [-1.18, 2.12, 17.36], [-1.23, 5.87, 17.38], [4.68, 7.6, 17.57], [-2.18, 3.98, 17.6], [-2.87, 6.22, 18.44], [0.48, 10.14, 18.47], [1.23, 11.87, 18.66], [1.29, 8.08, 18.68], [-0.29, 5.31, 19.19], [3.06, 9.09, 19.35], [1.99, 11.75, 20.39], [0.27, 7.97, 20.53], [-1.29, 5.25, 21.0], [3.83, 8.98, 21.07], [-0.49, 3.17, 21.33], [-2.29, 7.1, 21.31], [2.17, 9.31, 22.1], [0.37, 13.27, 22.15], [-3.91, 7.43, 22.4], [1.17, 11.16, 22.37], [-0.24, 0.92, 22.9], [-2.18, 4.83, 22.94], [-3.19, 7.31, 24.19], [0.25, 11.14, 24.25], [3.72, 8.29, 24.69], [-1.3, 4.51, 24.54], [-0.59, 6.23, 25.09], [2.99, 10.27, 24.66], [-1.46, 8.18, 43.43], [2.96, 6.83, 43.42], [2.14, 10.39, 43.47], [-0.17, 6.41, 43.4], [-1.67, 4.74, 43.24], [-1.78, 12.3, 43.19], [-0.16, 3.22, 43.06], [-2.93, 6.71, 43.16], [-2.36, 10.2, 43.23], [3.71, 8.86, 43.04], [-0.19, 12.22, 41.8], [1.24, 6.85, 41.8], [-0.31, 8.64, 41.67], [0.32, 0.83, 41.53], [1.31, 2.82, 41.54], [1.16, 10.41, 41.5], [2.29, 4.88, 41.4], [-2.44, 4.61, 41.2], [-3.93, 6.42, 41.22], [2.54, 8.65, 41.17], [-1.41, 12.02, 39.78], [-0.17, 3.09, 39.72], [0.29, 6.55, 39.74], [-2.62, 10.07, 39.64], [-1.02, 8.51, 39.55], [4.13, 8.52, 39.57], [-2.58, 6.94, 39.48], [0.2, 10.49, 39.42], [-0.35, 13.94, 39.41], [-1.3, 4.98, 39.33], [2.57, 8.44, 38.0], [1.3, 3.11, 37.93], [2.75, 4.91, 37.92], [-2.89, 4.61, 37.75], [1.25, 6.63, 37.68], [-3.91, 6.63, 37.68], [0.34, 1.12, 37.61], [-0.25, 8.36, 37.45], [1.2, 10.16, 37.44], [-0.07, 4.82, 37.37], [3.81, 8.28, 36.04], [-2.45, 6.86, 35.94], [-2.98, 10.31, 35.94], [-0.2, 13.86, 35.88], [-1.75, 12.28, 35.8], [-1.64, 4.76, 35.79], [-0.15, 10.72, 35.71], [2.24, 6.71, 35.65], [2.68, 10.17, 35.64], [-1.37, 8.76, 35.55], [-0.05, 4.66, 34.22], [-3.92, 6.87, 34.14], [-0.15, 1.12, 34.13], [0.23, 8.36, 33.99], [1.19, 10.4, 33.9], [1.31, 2.86, 33.9], [-2.89, 4.9, 33.82], [2.76, 4.6, 33.68], [1.26, 6.4, 33.66], [-2.61, 8.61, 33.59], [-1.29, 4.5, 32.26], [-0.29, 10.63, 32.17], [0.14, 14.09, 32.15], [2.54, 10.08, 32.1], [4.14, 8.52, 32.01], [-1.02, 8.51, 32.02], [2.59, 6.94, 31.93], [0.32, 2.95, 31.86], [-0.21, 6.4, 31.87], [-1.43, 12.52, 31.76], [-2.58, 8.44, 30.43], [1.19, 10.65, 30.35], [-2.4, 4.93, 30.35], [2.27, 4.58, 30.22], [-3.91, 6.65, 30.13], [1.26, 6.61, 30.1], [0.24, 8.65, 30.03], [-0.13, 0.83, 29.92], [1.31, 2.62, 29.87], [-0.16, 12.36, 29.81], [-1.32, 8.29, 28.45], [2.75, 6.76, 28.43], [2.16, 10.39, 28.34], [-0.09, 6.33, 28.31], [-1.66, 4.79, 28.24], [-1.74, 12.25, 28.26], [-0.04, 3.22, 28.11], [-2.99, 6.75, 28.05], [-2.52, 10.15, 28.1], [3.74, 8.77, 28.06], [-0.21, 12.04, 26.65], [1.19, 6.74, 26.44], [-0.26, 8.62, 26.49], [0.22, 0.89, 26.36], [1.36, 2.79, 26.33], [1.27, 10.32, 26.17], [2.4, 4.84, 26.19], [-2.47, 4.74, 26.11], [-4.09, 6.39, 26.1], [2.47, 8.44, 26.37]], "relaxed_positions_A": [[1.81, 4.59, 6.99], [-3.92, 8.64, 6.93], [1.33, 2.86, 7.66], [1.6, 6.63, 7.57], [-0.5, 10.77, 8.07], [3.45, 7.23, 8.2], [-3.07, 10.14, 9.28], [0.58, 6.27, 9.38], [-1.22, 10.97, 10.0], [4.05, 7.19, 9.94], [-0.39, 8.92, 10.18], [3.11, 5.31, 10.21], [-2.77, 7.57, 10.98], [0.68, 3.96, 11.05], [1.46, 5.68, 11.24], [-3.79, 9.4, 11.26], [-0.28, 14.17, 11.78], [-2.02, 10.4, 11.95], [2.21, 5.55, 12.98], [0.52, 1.78, 13.13], [3.98, 6.56, 13.65], [-1.23, 10.3, 13.67], [-0.48, 12.03, 13.86], [-2.18, 8.42, 13.89], [-2.87, 10.65, 14.73], [0.6, 7.04, 14.76], [-3.82, 8.77, 14.95], [1.4, 4.98, 14.97], [-0.29, 9.75, 15.48], [3.18, 5.99, 15.64], [-3.06, 8.65, 16.68], [0.41, 4.89, 16.84], [-1.29, 9.66, 17.36], [3.93, 5.87, 17.38], [-0.48, 7.6, 17.57], [-2.29, 11.52, 17.6], [2.29, 6.22, 18.44], [0.6, 2.61, 18.47], [1.35, 4.33, 18.66], [-3.87, 8.08, 18.68], [-0.41, 12.85, 19.19], [-2.1, 9.09, 19.35], [2.08, 4.22, 20.4], [-4.85, 8.0, 20.56], [-1.41, 12.74, 21.09], [-1.34, 8.97, 21.07], [-0.6, 10.7, 21.26], [2.91, 7.08, 21.33], [-2.97, 9.32, 22.18], [0.44, 5.68, 22.2], [1.25, 7.39, 22.37], [1.3, 3.63, 22.43], [-0.37, 8.43, 22.88], [3.05, 4.62, 23.1], [1.85, 7.29, 24.1], [0.4, 3.67, 24.41], [-1.31, 8.25, 24.7], [-1.43, 11.97, 24.83], [-0.86, 13.81, 24.82], [-2.19, 10.11, 25.04], [1.7, 12.13, 6.99], [1.24, 8.64, 6.93], [1.22, 10.4, 7.66], [-3.56, 6.63, 7.57], [-0.39, 3.23, 8.07], [-1.71, 7.23, 8.2], [2.1, 10.14, 9.28], [0.46, 13.8, 9.38], [-1.11, 3.44, 10.0], [-1.11, 7.19, 9.94], [-0.28, 1.38, 10.18], [-2.05, 5.31, 10.21], [2.39, 7.57, 10.98], [0.57, 11.5, 11.05], [-3.7, 5.68, 11.24], [1.37, 9.4, 11.26], [-0.17, 6.63, 11.78], [-1.91, 2.86, 11.95], [-2.95, 5.55, 12.98], [0.41, 9.32, 13.13], [-1.18, 6.56, 13.65], [-1.12, 2.77, 13.67], [-0.37, 4.49, 13.86], [2.99, 8.42, 13.89], [2.29, 10.65, 14.73], [-4.57, 7.04, 14.76], [1.35, 8.77, 14.95], [1.29, 12.51, 14.97], [-0.18, 2.21, 15.48], [-1.98, 5.99, 15.64], [2.1, 8.65, 16.68], [0.29, 12.42, 16.84], [-1.18, 2.12, 17.36], [-1.23, 5.87, 17.38], [4.68, 7.6, 17.57], [-2.18, 3.98, 17.6], [-2.87, 6.22, 18.44], [0.48, 10.14, 18.47], [1.23, 11.87, 18.66], [1.29, 8.08, 18.68], [-0.29, 5.31, 19.19], [3.06, 9.09, 19.35], [1.98, 11.74, 20.39], [0.27, 7.97, 20.53], [-1.3, 5.25, 21.01], [3.83, 8.98, 21.08], [-0.49, 3.17, 21.33], [-2.29, 7.1, 21.31], [2.17, 9.31, 22.11], [0.37, 13.27, 22.16], [-3.91, 7.43, 22.4], [1.16, 11.16, 22.38], [-0.24, 0.92, 22.9], [-2.19, 4.83, 22.95], [-3.2, 7.31, 24.2], [0.25, 11.14, 24.27], [3.72, 8.28, 24.7], [-1.3, 4.51, 24.55], [-0.6, 6.23, 25.11], [2.99, 10.27, 24.68], [-1.47, 8.18, 43.44], [2.96, 6.83, 43.43], [2.14, 10.39, 43.48], [-0.18, 6.41, 43.41], [-1.67, 4.74, 43.25], [-1.78, 12.3, 43.2], [-0.16, 3.22, 43.07], [-2.94, 6.71, 43.17], [-2.37, 10.2, 43.24], [3.7, 8.86, 43.05], [-0.19, 12.21, 41.81], [1.24, 6.85, 41.81], [-0.31, 8.64, 41.68], [0.31, 0.83, 41.54], [1.31, 2.82, 41.55], [1.16, 10.41, 41.51], [2.28, 4.88, 41.41], [-2.44, 4.61, 41.21], [-3.93, 6.42, 41.23], [2.53, 8.65, 41.18], [-1.41, 12.02, 39.79], [-0.17, 3.09, 39.73], [0.28, 6.55, 39.75], [-2.62, 10.07, 39.65], [-1.02, 8.51, 39.56], [4.13, 8.52, 39.58], [-2.58, 6.94, 39.49], [0.19, 10.49, 39.43], [-0.35, 13.94, 39.42], [-1.3, 4.98, 39.34], [2.56, 8.44, 38.01], [1.29, 3.11, 37.94], [2.75, 4.9, 37.93], [-2.9, 4.61, 37.76], [1.25, 6.63, 37.69], [-3.92, 6.63, 37.69], [0.34, 1.12, 37.62], [-0.26, 8.36, 37.46], [1.2, 10.16, 37.45], [-0.07, 4.82, 37.38], [3.81, 8.28, 36.05], [-2.45, 6.86, 35.95], [-2.99, 10.31, 35.95], [-0.2, 13.86, 35.89], [-1.76, 12.28, 35.81], [-1.64, 4.76, 35.8], [-0.15, 10.72, 35.72], [2.24, 6.7, 35.66], [2.67, 10.17, 35.65], [-1.37, 8.76, 35.56], [-0.06, 4.65, 34.23], [-3.93, 6.86, 34.15], [-0.15, 1.12, 34.14], [0.23, 8.36, 34.0], [1.19, 10.4, 33.91], [1.3, 2.86, 33.91], [-2.89, 4.9, 33.83], [2.76, 4.6, 33.69], [1.26, 6.4, 33.67], [-2.61, 8.6, 33.6], [-1.29, 4.5, 32.27], [-0.29, 10.63, 32.18], [0.14, 14.09, 32.16], [2.53, 10.08, 32.11], [4.14, 8.52, 32.02], [-1.03, 8.5, 32.03], [2.58, 6.94, 31.94], [0.32, 2.94, 31.87], [-0.22, 6.4, 31.88], [-1.43, 12.52, 31.78], [-2.58, 8.44, 30.44], [1.18, 10.65, 30.36], [-2.41, 4.92, 30.36], [2.27, 4.58, 30.23], [-3.92, 6.64, 30.14], [1.25, 6.61, 30.12], [0.24, 8.66, 30.05], [-0.14, 0.82, 29.93], [1.31, 2.61, 29.88], [-0.17, 12.36, 29.82], [-1.33, 8.28, 28.46], [2.74, 6.76, 28.44], [2.16, 10.39, 28.35], [-0.1, 6.33, 28.33], [-1.67, 4.79, 28.26], [-1.75, 12.25, 28.28], [-0.05, 3.22, 28.12], [-3.0, 6.75, 28.06], [-2.52, 10.14, 28.11], [3.73, 8.77, 28.08], [-0.22, 12.05, 26.66], [1.19, 6.74, 26.47], [-0.26, 8.62, 26.5], [0.21, 0.88, 26.38], [1.34, 2.79, 26.35], [1.27, 10.32, 26.19], [2.39, 4.83, 26.2], [-2.48, 4.74, 26.12], [-4.09, 6.39, 26.11], [2.46, 8.44, 26.38]], "largest_force_eV_per_A": 0.07}, "run_times": ["structure search with the learned potential PET-MAD and D3 (220 atoms): 657 s on 16 vCPUs (AMD EPYC).", "r²SCAN+rVV10 potentials and edges of a bulk crystal in our DFT code, 2 runs (12 to 40 atoms): 5 to 9 s each on 16 vCPUs (AMD EPYC).", "HSE06 band edges of a bulk crystal in our DFT code (12 atoms): 8 s on 16 vCPUs (AMD EPYC).", "HSE06 band edges of a bulk crystal in our DFT code (40 atoms): 12 s on 60 vCPUs (AMD EPYC).", "r²SCAN+rVV10 relaxation of a slab in our DFT code, 5 runs (100 to 220 atoms): 81 to 1,108 s each on 16 vCPUs (AMD EPYC, Intel Xeon).", "r²SCAN+rVV10 single point of a slab in our DFT code, 2 runs (220 atoms): 220 to 295 s each on 60 vCPUs (Intel Xeon).", "r²SCAN+rVV10 single point of a slab in our DFT code, 3 runs (100 to 120 atoms): 110 to 116 s each on 16 vCPUs (AMD EPYC)."]}